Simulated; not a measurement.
{"material": "F-43m GaAs(110) on F-43m SiGe(110)", "family": "junctions of semiconductors and insulators", "design": {"substrate": "SiGe", "film": "GaAs", "fit": 1}, "method": "One abrupt interface between two stoichiometric slabs in vacuum, at 0 K, with the film strained to the substrate. Indices are on the axes of each space group's standard setting. Each crystal was relaxed beforehand in r²SCAN+rVV10 in VASP. The learned potential PET-MAD ranked its faces and endings, and with D3 chose the arrangement, and but for magnetic metals and some other magnets set the film's thinning and inner displacements and each slab's far face, which DFT holds as they are. r²SCAN+rVV10 in our DFT code (PAW, 480 eV, dipole correction) relaxed up to 6 Å on each side of the interface, and the same atoms of each slab alone, for up to three pairs of endings. The values are those of the pair with the highest work of separation less the cost of its two cuts, which is the potential's less what the bare slabs gain in DFT. Band edges are those of the unstrained bulk crystals in HSE06, plus any spin–orbit shift from r²SCAN in VASP, lined up by the atoms' potentials in each slab's middle, and followed to the interface along any field there.", "check_against_measurements": {"summary": "The valence offsets were compared with published measurements on 103 pairs, whatever face was measured, and the conduction offsets on 40, many of them derived from measured gaps. They were 0.91 and 0.93 eV off (root mean square). Half of the valence offsets were within 0.38 eV, but 19 missed by over 1 eV, and the worst by 3.9 eV. Sorted afterwards, those with a face that is said to be made neutral by a partly filled plane, or with a warning of a field, did no better than predicting no change, and those with a gap of over 6 eV were about 1.2 eV off. The work and the dipole are unchecked. About a fifth of the library was added after this comparison: most of its magnets, ordered alloys and semimetals, every crystal of over 24 atoms, and those with Pr, Nd or a noble gas.", "properties": {"valence offset": {"bar": "missed, with a mean error in a change of 0.92 eV, against a bar of 0.35 and 1.76 for predicting no change", "least_change_taken_as_resolved": "0.95 eV"}, "conduction offset": {"bar": "missed, with a mean error in a change of 0.70 eV, against a bar of 0.35 and 1.42 for predicting no change", "least_change_taken_as_resolved": "0.95 eV"}}}, "known_limit": "Our DFT code often warns that a k-mesh, which is shifted off Γ, lacks the crystal's symmetry. For 107 bulk crystals with that warning, the HSE06 gaps were within 0.1 eV of VASP's. Its effect on the slabs is untested.", "warnings": ["Nothing tests how far the two crystals would react in time, or whether this interface could be grown. Other faces, endings or oxygen contents can give very different values."], "caution": "Some of these results are doubtful; see the notes after them.", "substrate": {"formula": "SiGe", "space_group": "F-43m", "lattice_lengths_A": [5.53, 5.53, 5.53], "face": "(110)", "cells_in_the_ending": 1, "outer_planes_before_relaxing": "SiGe, SiGe at 2.0 Å", "on_the_relaxed_bare_face": "each element's outermost atom lies at a depth of 0.0 Å for Ge and 0.8 Å for Si", "hse06_gap_eV": 1.01, "r2scan_rvv10_gap_without_spin_orbit_coupling_eV": 0.72, "spin_orbit_coupling_included": true, "bare_ionisation_energy_eV": 5.11, "bare_electron_affinity_eV": 4.1}, "film": {"formula": "GaAs", "space_group": "F-43m", "lattice_lengths_A": [5.65, 5.65, 5.65], "face": "(110)", "cells_in_the_ending": 1, "outer_planes_before_relaxing": "GaAs, GaAs at 2.0 Å", "on_the_relaxed_bare_face": "each element's outermost atom lies at a depth of 0.0 Å for As and 0.7 Å for Ga", "note": "The lattice lengths are the unstrained crystal's, and the bare levels the strained film's.", "hse06_gap_eV": 1.31, "r2scan_rvv10_gap_without_spin_orbit_coupling_eV": 1.02, "spin_orbit_coupling_included": true, "bare_ionisation_energy_eV": 5.13, "bare_electron_affinity_eV": 3.82}, "fit": "1 cell of GaAs(110) on 1 of SiGe(110), with [1-10] along [1-10], in 21.6 Å² and 50 atoms; the film is strained by −2.1% and −2.1% in the plane and +1.3% along its normal", "values": {"valence_offset_eV": -0.27, "conduction_offset_eV": 0.02, "work_of_separation_J_per_m2": 2.37, "shortest_distance_across_A": 2.38, "interface_dipole_eV": -0.25, "alignment": "between types I and II, as the two conduction edges are nearly level"}, "standard_errors": {}, "definitions": {"valence_offset_eV": "The film's valence edge less the substrate's.", "conduction_offset_eV": "The film's conduction edge less the substrate's.", "work_of_separation_J_per_m2": "The energy to part the interface into two relaxed slabs, with the film still strained.", "shortest_distance_across_A": "The shortest distance between an atom of the substrate and one of the film.", "interface_dipole_eV": "How far joining raises the film's levels against the substrate's, from where a common vacuum level puts them."}, "search": ["the learned potential PET-MAD, with D3's dispersion, relaxed 32 placings, and has a work of separation of 2.35 J/m² for this one", "SiGe ends, before relaxing and in one cell of its face, in SiGe, SiGe at 2.0 Å", "GaAs ends, before relaxing and in one cell of its face, in GaAs, GaAs at 2.0 Å", "the far face of SiGe, away from the interface, is capped with hydrogen, which the count of atoms includes"], "other_endings": [], "bonding": "shortest distance across 2.38 Å (As–Si, the film's atom first); contacts within 1.17 times their covalent radii and 0.7 Å of both atoms' shortest: As–Si 4.6 per nm² at 2.38 Å, Ga–Ge 4.6 per nm² at 2.42 Å", "structure": {"cell_A": [[3.911, 0.0, 0.0], [0.0, 5.53, 0.0], [0.0, 0.0, 60.48]], "symbols": "Ge Si Ge Si Ge Si Ge Si Ge Si Ge Si Ge Si Ge Si Ge Si Ge Si Ge Si Ge Si H H Ga As Ga As Ga As Ga As Ga As Ga As Ga As Ga As Ga As Ga As Ga As Ga As", "substrate_atoms": 26, "positions_from_the_learned_potential_A": [[1.96, 2.75, 7.88], [0.01, 1.4, 7.87], [0.01, 0.0, 9.8], [1.96, 4.15, 9.8], [1.96, 2.77, 11.76], [0.0, 1.38, 11.76], [0.0, 0.0, 13.71], [1.96, 4.15, 13.71], [1.96, 2.77, 15.67], [0.0, 1.38, 15.67], [0.0, 5.53, 17.62], [1.96, 4.15, 17.62], [1.96, 2.77, 19.58], [0.0, 1.38, 19.58], [0.0, 0.0, 21.53], [1.96, 4.15, 21.53], [1.96, 2.77, 23.49], [0.0, 1.38, 23.49], [3.91, 5.53, 25.44], [1.95, 4.14, 25.45], [1.95, 2.76, 27.41], [3.9, 1.38, 27.39], [3.9, 0.03, 29.35], [1.95, 4.2, 29.34], [1.96, 3.64, 6.63], [0.01, 0.52, 6.66], [1.94, 4.74, 53.16], [3.9, 0.41, 53.85], [3.9, 1.55, 51.65], [1.95, 2.97, 51.53], [1.95, 4.35, 49.51], [3.9, 0.23, 49.56], [3.9, 1.56, 47.51], [1.94, 2.97, 47.51], [1.94, 4.33, 45.49], [3.9, 0.21, 45.49], [3.9, 1.56, 43.47], [1.94, 2.97, 43.47], [1.94, 4.33, 41.44], [3.9, 0.21, 41.44], [3.9, 1.56, 39.42], [1.94, 2.97, 39.42], [1.94, 4.33, 37.39], [3.9, 0.21, 37.39], [3.9, 1.57, 35.38], [1.95, 2.97, 35.37], [1.95, 4.34, 33.36], [3.9, 0.22, 33.36], [3.9, 1.49, 31.3], [1.95, 2.93, 31.33]], "relaxed_positions_A": [[1.96, 2.75, 7.88], [0.01, 1.4, 7.87], [0.01, 0.0, 9.8], [1.96, 4.15, 9.8], [1.96, 2.77, 11.76], [0.0, 1.38, 11.76], [0.0, 0.0, 13.71], [1.96, 4.15, 13.71], [1.96, 2.77, 15.67], [0.0, 1.38, 15.67], [0.0, 5.53, 17.62], [1.96, 4.15, 17.62], [1.96, 2.77, 19.58], [0.0, 1.38, 19.58], [0.0, 0.0, 21.53], [1.96, 4.15, 21.53], [1.96, 2.77, 23.49], [0.0, 1.38, 23.49], [3.91, 5.53, 25.44], [1.95, 4.15, 25.45], [1.95, 2.76, 27.41], [3.91, 1.38, 27.39], [3.91, 0.03, 29.36], [1.95, 4.2, 29.34], [1.96, 3.64, 6.63], [0.01, 0.52, 6.66], [1.94, 4.74, 53.17], [3.9, 0.41, 53.86], [3.91, 1.55, 51.67], [1.95, 2.97, 51.55], [1.95, 4.34, 49.53], [3.9, 0.23, 49.57], [3.9, 1.56, 47.53], [1.95, 2.97, 47.53], [1.95, 4.33, 45.51], [3.9, 0.21, 45.51], [3.9, 1.56, 43.48], [1.95, 2.97, 43.48], [1.95, 4.33, 41.46], [3.9, 0.21, 41.46], [3.9, 1.56, 39.43], [1.95, 2.97, 39.43], [1.95, 4.33, 37.41], [3.9, 0.21, 37.41], [3.9, 1.56, 35.39], [1.95, 2.97, 35.38], [1.95, 4.34, 33.36], [3.9, 0.22, 33.37], [3.91, 1.49, 31.3], [1.95, 2.93, 31.35]], "largest_force_eV_per_A": 0.019}, "notes_on_the_results": {"warnings": ["Alone, the slab of SiGe has states deep in its gap, as a face that isn't fully reconstructed does. Its bare levels, the dipole and the work may therefore be far from a real surface's, and so may the line-up where the crystals hardly bond."]}, "run_times": ["structure search with the learned potential PET-MAD and D3 (50 atoms): 71 s on 16 vCPUs (AMD EPYC).", "r²SCAN+rVV10 potentials and edges of a bulk crystal in our DFT code, 2 runs (2 atoms): 3 to 9 s each on 16 vCPUs (AMD EPYC, Intel Xeon).", "HSE06 band edges of a bulk crystal in our DFT code, 2 runs (2 atoms): 4 to 11 s each on 16 vCPUs (AMD EPYC, Intel Xeon).", "r²SCAN+rVV10 relaxation of a slab in our DFT code, 3 runs (24 to 50 atoms): 22 to 54 s each on 16 vCPUs (AMD EPYC, Intel Xeon).", "r²SCAN+rVV10 single point of a slab in our DFT code, 3 runs (24 to 50 atoms): 13 to 48 s each on 16 vCPUs (AMD EPYC, Intel Xeon)."]}